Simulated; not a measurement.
{"formula": "TaIrS4", "space_group": "Pmn2_1", "property": "orbital make-up of the electronic states", "method": {"name": "r²SCAN+rVV10, with Löwdin's projections of the states", "program": "our DFT code", "known_error": "In our tests on 61 crystals, our DFT code and VASP agreed within 0.05 eV on a centre and 1 point on a share nine times in ten, but another choice of orbitals often changes a share by 10 to 60% of itself, and typically moves a centre by 0.1 eV, or by 0.3 for an early metal's d and 0.7 for a metal's p."}, "notes": ["Our DFT code projects the states on free atoms' orbitals, made orthogonal by Löwdin's method, and our own script averages over energy, so counts and shares are approximate.", "A shell's centre is the mean energy of the middle 80% of its filled states, over all its element's atoms, and its marks are the means around their 10% and 90% points. Its count includes its share of the bonds, so a formally empty shell has one too.", "Energies are from the valence-band top, and states are counted down to −12 eV, or −17 for Ta 5d and S 3p. A shell may have gaps between its marks, so its centre is a mean and needn't be a level. Weight in a distant band can pull a mark far out, and the centre too.", "The shares of the highest filled and the lowest empty state are means over any states that are degenerate with them. Those within 0.3 eV can differ, since a flatter band nearby can outweigh that state.", "The rest of the states lies in shells that aren't named, such as most elements' outer s, or in no orbital, as between the atoms. Most metals' empty p shells aren't projected on, so their neighbours' counts and shares take in part of that weight.", "These states are calculated without spin–orbit coupling, which would split Ir 5d and Ta 5d."], "caution": "The crystal's structure or ground state is in some doubt; see the notes after the results.", "values": {"filled_shells": {"Ir 5d": {"electrons_per_atom": 7.4, "centre_eV": -3.43, "lower_mark_eV": -6.0, "upper_mark_eV": -1.0}, "Ta 5d": {"electrons_per_atom": 3.7, "centre_eV": null, "lower_mark_eV": null, "upper_mark_eV": -1.3}, "S 3p": {"electrons_per_atom": 4.4, "centre_eV": -3.45, "lower_mark_eV": -6.1, "upper_mark_eV": -1.0}}, "shares_within_0.3_eV_of_the_valence_band_top_percent": {"S 3p": 70, "Ir 5d": 18, "Ta 5d": 9, "the rest": 3}, "shares_within_0.3_eV_of_the_conduction_band_bottom_percent": {"Ta 5d": 66, "S 3p": 21, "Ir 5d": 5, "the rest": 8}, "shares_of_the_highest_filled_state_percent": {"S 3p": 62, "Ir 5d": 23, "Ta 5d": 12, "the rest": 3}, "shares_of_the_lowest_empty_state_percent": {"Ta 5d": 66, "S 3p": 21, "Ir 5d": 4, "the rest": 9}}, "structure": {"cell": {"a": 3.469, "b": 11.284, "c": 11.86}, "sites": [["Ir", "2a", 0, 0.035, 0], ["Ir", "2a", 0, 0.241, 0.4965], ["Ta", "2a", 0, 0.551, 1.0031], ["Ta", "2a", 0, 0.7567, 0.4957], ["S", "2a", 0, 0.0581, 0.3953], ["S", "2a", 0, 0.1886, 0.8607], ["S", "2a", 0, 0.3493, 0.1088], ["S", "2a", 0, 0.393, 0.6378], ["S", "2a", 0, 0.5549, 0.3911], ["S", "2a", 0, 0.7, 0.8667], ["S", "2a", 0, 0.8523, 0.1006], ["S", "2a", 0, 0.9076, 0.6304]], "relaxed_in": "r²SCAN+rVV10", "starting_structure": "a guess, made by putting other elements into another crystal's structure, and relaxing or resizing it with learned potentials"}, "ground_state": {"method": "r²SCAN+rVV10", "program": "our DFT code", "energy_above_hull_meV_per_atom": 0, "magnetic_order": "none"}, "notes_on_the_results": {"notes": ["Part of Ta 5d lies far down, among the s bands, which pull its lower mark down to −10.6 eV, and can pull its centre too, which comes out at −4.06 eV, so neither is given as a value.", "The remaining notes are on the crystal's structure and ground state.", "At its size, the gap in r²SCAN+rVV10 is typically 20 to 40% too narrow, by our tests, and can be under half the real one."]}, "run_times": {"this_property": ["Our DFT code, r²SCAN+rVV10 single point with density of states (24 atoms, 81 k-points, 400-point k-mesh for the density of states): 1.7 min on 16 vCPUs (AMD EPYC)."]}}